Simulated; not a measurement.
{"material": "Fd-3m La₂Hf₂O₇(110) on F-43m GaN(110)", "family": "junctions of semiconductors and insulators", "design": {"substrate": "GaN F-43m", "film": "La2Hf2O7", "fit": 1}, "method": "One abrupt interface between two stoichiometric slabs in vacuum, at 0 K, with the film strained to the substrate. Indices are on the axes of each space group's standard setting. Each crystal was relaxed beforehand in r²SCAN+rVV10 in VASP. The learned potential PET-MAD ranked its faces and endings, and with D3 chose the arrangement, and but for magnetic metals and some other magnets set the film's thinning and inner displacements and each slab's far face, which DFT holds as they are. r²SCAN+rVV10 in our DFT code (PAW, 480 eV, dipole correction) relaxed up to 6 Å on each side of the interface, and the same atoms of each slab alone, for up to three pairs of endings. The values are those of the pair with the highest work of separation less the cost of its two cuts, which is the potential's less what the bare slabs gain in DFT. Band edges are those of the unstrained bulk crystals in HSE06, plus any spin–orbit shift from r²SCAN in VASP, lined up by the atoms' potentials in each slab's middle, and followed to the interface along any field there.", "check_against_measurements": {"summary": "The valence offsets were compared with published measurements on 103 pairs, whatever face was measured, and the conduction offsets on 40, many of them derived from measured gaps. They were 0.91 and 0.93 eV off (root mean square). Half of the valence offsets were within 0.38 eV, but 19 missed by over 1 eV, and the worst by 3.9 eV. Sorted afterwards, those with a face that is said to be made neutral by a partly filled plane, or with a warning of a field, did no better than predicting no change, and those with a gap of over 6 eV were about 1.2 eV off. The work and the dipole are unchecked. About a fifth of the library was added after this comparison: most of its magnets, ordered alloys and semimetals, every crystal of over 24 atoms, and those with Pr, Nd or a noble gas.", "properties": {"valence offset": {"bar": "missed, with a mean error in a change of 0.92 eV, against a bar of 0.35 and 1.76 for predicting no change", "least_change_taken_as_resolved": "0.95 eV"}, "conduction offset": {"bar": "missed, with a mean error in a change of 0.70 eV, against a bar of 0.35 and 1.42 for predicting no change", "least_change_taken_as_resolved": "0.95 eV"}}}, "known_limit": "Our DFT code often warns that a k-mesh, which is shifted off Γ, lacks the crystal's symmetry. For 107 bulk crystals with that warning, the HSE06 gaps were within 0.1 eV of VASP's. Its effect on the slabs is untested.", "warnings": ["Nothing tests how far the two crystals would react in time, or whether this interface could be grown. Other faces, endings or oxygen contents can give very different values."], "caution": "Some of these results are doubtful; see the notes after them.", "substrate": {"formula": "GaN", "space_group": "F-43m", "lattice_lengths_A": [4.497, 4.497, 4.497], "face": "(110)", "cells_in_the_ending": 1, "outer_planes_before_relaxing": "GaN, GaN at 1.6 Å", "on_the_relaxed_bare_face": "each element's outermost atom lies at a depth of 0.0 Å for N and 0.2 Å for Ga", "hse06_gap_eV": 3.0, "r2scan_rvv10_gap_without_spin_orbit_coupling_eV": 2.14, "spin_orbit_coupling_included": true, "bare_ionisation_energy_eV": 6.66, "bare_electron_affinity_eV": 3.66}, "film": {"formula": "La2Hf2O7", "space_group": "Fd-3m", "lattice_lengths_A": [10.736, 10.736, 10.736], "face": "(110)", "cells_in_the_ending": 1, "outer_planes_before_relaxing": "O₂, LaHf at 0.3 Å, O₂ at 0.7 Å, La₂Hf₂O₆ at 2.2 Å (the cut goes through a plane of O₄, and leaves it partly filled, with O₂)", "on_the_relaxed_bare_face": "each element's outermost atom lies at a depth of 0.0 Å for O, 0.2 Å for La and 0.3 Å for Hf", "note": "The lattice lengths are the unstrained crystal's, and the bare levels the strained film's.", "hse06_gap_eV": 5.9, "r2scan_rvv10_gap_without_spin_orbit_coupling_eV": 4.76, "spin_orbit_coupling_included": true, "bare_ionisation_energy_eV": 6.75, "bare_electron_affinity_eV": 0.85}, "fit": "1 cell of La₂Hf₂O₇(110) on 6 of GaN(110), with [1-10] along [1-1-1], in 85.8 Å² and 254 atoms; the film is strained by +2.6% and +2.6% in the plane and −1.7% along its normal", "values": {"valence_offset_eV": -1.18, "conduction_offset_eV": 1.72, "work_of_separation_J_per_m2": 1.03, "shortest_distance_across_A": 1.89, "interface_dipole_eV": -1.1, "alignment": "straddling (type I), with the lower conduction edge in GaN and the higher valence edge in GaN"}, "standard_errors": {}, "definitions": {"valence_offset_eV": "The film's valence edge less the substrate's.", "conduction_offset_eV": "The film's conduction edge less the substrate's.", "work_of_separation_J_per_m2": "The energy to part the interface into two relaxed slabs, with the film still strained.", "shortest_distance_across_A": "The shortest distance between an atom of the substrate and one of the film.", "interface_dipole_eV": "How far joining raises the film's levels against the substrate's, from where a common vacuum level puts them."}, "search": ["the learned potential PET-MAD, with D3's dispersion, relaxed 32 placings, and has a work of separation of 1.01 J/m² for this one", "GaN ends, before relaxing and in one cell of its face, in GaN, GaN at 1.6 Å", "La₂Hf₂O₇ ends, before relaxing and in one cell of its face, in O₂, LaHf at 0.3 Å, O₂ at 0.7 Å, La₂Hf₂O₆ at 2.2 Å (the cut goes through a plane of O₄, and leaves it partly filled, with O₂)"], "other_endings": [], "bonding": "shortest distance across 1.89 Å (O–Ga, the film's atom first); contacts within 1.17 times their covalent radii and 0.7 Å of both atoms' shortest: O–Ga 3.5 per nm² at 1.89–2.16 Å, Hf–N 1.2 per nm² at 2.15 Å, La–N 3.5 per nm² at 2.75–3.03 Å", "structure": {"cell_A": [[6.359, 4.497, 0.0], [-6.359, 8.993, 0.0], [0.0, 0.0, 51.2]], "symbols": "Ga N Ga N Ga N Ga N Ga N Ga N Ga N Ga N Ga N Ga N Ga N Ga N Ga N Ga N Ga N Ga N Ga N Ga N Ga N Ga N Ga N Ga N Ga N Ga N Ga N Ga N Ga N Ga N Ga N Ga N Ga N Ga N Ga N Ga N Ga N Ga N Ga N Ga N Ga N Ga N Ga N Ga N Ga N Ga N Ga N Ga N Ga N Ga N Ga N Ga N Ga N Ga N Ga N Ga N Ga N Ga N Ga N Ga N Ga N Ga N Ga N Ga N Ga N Ga N Ga N Ga N Ga N Ga N Ga N Ga N Ga N Ga N O O La Hf O O La La Hf Hf O O O O O O O O O O La La Hf Hf O O O O La La Hf Hf O O O O O O O O O O La La Hf Hf O O O O La La Hf Hf O O O O O O O O O O La La Hf Hf O O O O La La Hf Hf O O O O O O O O O O La La Hf Hf O O O O La La Hf Hf O O O O O O O O La Hf O O", "substrate_atoms": 144, "positions_from_the_learned_potential_A": [[-1.59, 6.96, 6.77], [0.0, 7.86, 6.54], [-3.18, 4.51, 8.1], [-1.59, 5.61, 8.14], [-1.59, 6.75, 9.75], [-3.18, 7.88, 9.73], [-3.18, 4.5, 11.32], [-1.59, 5.62, 11.32], [-1.59, 6.74, 12.91], [-3.18, 7.87, 12.91], [-0.0, 4.5, 14.5], [-1.59, 5.62, 14.5], [-1.59, 6.74, 16.09], [-0.0, 7.87, 16.09], [-3.18, 4.5, 17.68], [-1.59, 5.62, 17.68], [-1.59, 6.76, 19.24], [-3.18, 7.88, 19.27], [-3.17, 4.52, 20.77], [-1.57, 5.62, 20.81], [-1.59, 6.82, 22.34], [-3.21, 7.84, 22.46], [-3.13, 4.73, 23.68], [-1.52, 5.63, 23.88], [-1.59, 11.46, 6.77], [0.0, 12.35, 6.54], [-3.18, 9.01, 8.1], [-1.59, 10.11, 8.14], [-1.59, 11.25, 9.75], [3.18, 3.38, 9.73], [-3.18, 8.99, 11.32], [-1.59, 10.12, 11.32], [-1.59, 11.24, 12.91], [3.18, 3.37, 12.91], [-0.0, 8.99, 14.5], [-1.59, 10.12, 14.5], [-1.59, 11.24, 16.09], [-0.0, 12.37, 16.09], [-3.18, 8.99, 17.68], [-1.59, 10.12, 17.68], [-1.6, 11.23, 19.28], [3.17, 3.36, 19.26], [-3.2, 8.99, 20.88], [-1.61, 10.13, 20.89], [-1.64, 11.22, 22.55], [3.15, 3.38, 22.45], [-3.23, 8.95, 24.12], [-1.7, 10.15, 24.13], [1.59, 2.47, 6.77], [3.18, 3.36, 6.54], [0.0, 0.02, 8.1], [-4.77, 10.11, 8.14], [1.59, 2.26, 9.75], [0.0, 3.38, 9.73], [0.0, 0.0, 11.32], [1.59, 1.12, 11.32], [1.59, 2.25, 12.91], [0.0, 3.37, 12.91], [-3.18, 8.99, 14.5], [1.59, 1.12, 14.5], [1.59, 2.25, 16.09], [3.18, 3.37, 16.09], [0.0, 0.0, 17.68], [1.59, 1.12, 17.68], [1.59, 2.23, 19.28], [0.0, 3.36, 19.26], [0.0, 13.46, 20.86], [1.58, 1.12, 20.88], [1.62, 2.19, 22.54], [0.04, 3.36, 22.45], [-0.0, 0.21, 23.85], [-4.77, 10.06, 24.08], [1.59, 6.96, 6.77], [3.18, 7.86, 6.54], [0.0, 4.51, 8.1], [1.59, 5.61, 8.14], [1.59, 6.75, 9.75], [0.0, 7.88, 9.73], [-0.0, 4.5, 11.32], [1.59, 5.62, 11.32], [1.59, 6.74, 12.91], [0.0, 7.87, 12.91], [3.18, 4.5, 14.5], [1.59, 5.62, 14.5], [1.59, 6.74, 16.09], [3.18, 7.87, 16.09], [-0.0, 4.5, 17.68], [1.59, 5.62, 17.68], [1.58, 6.75, 19.24], [0.0, 7.88, 19.26], [0.01, 4.49, 20.8], [1.59, 5.63, 20.83], [1.59, 6.82, 22.37], [-0.01, 7.89, 22.39], [0.11, 4.73, 23.73], [1.66, 5.72, 23.99], [-4.77, 6.96, 6.77], [-3.18, 7.86, 6.54], [0.0, 9.01, 8.1], [1.59, 10.11, 8.14], [-4.77, 6.75, 9.75], [0.0, 12.38, 9.73], [-0.0, 8.99, 11.32], [1.59, 10.12, 11.32], [1.59, 11.24, 12.91], [0.0, 12.37, 12.91], [3.18, 8.99, 14.5], [1.59, 10.12, 14.5], [-4.77, 6.74, 16.09], [-3.18, 7.87, 16.09], [-0.0, 8.99, 17.68], [1.59, 10.12, 17.68], [-4.77, 6.75, 19.27], [-0.01, 12.36, 19.27], [-0.01, 9.04, 20.82], [1.59, 10.13, 20.86], [1.56, 11.22, 22.53], [-0.03, 12.32, 22.5], [-0.16, 9.1, 23.91], [1.57, 9.94, 24.07], [-1.59, 2.47, 6.77], [0.0, 3.36, 6.54], [3.18, 4.51, 8.1], [4.77, 5.61, 8.14], [-1.59, 2.26, 9.75], [3.18, 7.88, 9.73], [3.18, 4.5, 11.32], [4.77, 5.62, 11.32], [4.77, 6.74, 12.91], [3.18, 7.87, 12.91], [6.36, 4.5, 14.5], [4.77, 5.62, 14.5], [-1.59, 2.25, 16.09], [-0.0, 3.37, 16.09], [3.18, 4.5, 17.68], [4.77, 5.62, 17.68], [4.77, 6.73, 19.27], [3.18, 7.85, 19.25], [3.18, 4.49, 20.82], [4.78, 5.61, 20.87], [-1.55, 2.26, 22.47], [3.23, 7.86, 22.38], [3.22, 4.74, 23.76], [4.77, 5.65, 24.08], [-3.71, 6.17, 44.64], [-1.06, 8.23, 44.66], [1.91, 8.44, 44.42], [-1.64, 6.34, 44.32], [0.39, 5.9, 44.08], [-2.04, 4.16, 44.09], [-1.55, 9.54, 42.73], [-4.8, 7.31, 42.64], [1.42, 5.19, 42.5], [-1.6, 3.01, 42.48], [0.94, 9.4, 42.65], [-3.85, 9.4, 42.53], [0.4, 3.4, 42.47], [2.75, 6.82, 42.74], [-2.07, 6.88, 42.52], [-0.86, 11.92, 42.62], [0.51, 6.05, 41.0], [2.75, 4.14, 41.27], [5.28, 5.91, 41.26], [-2.13, 4.17, 41.0], [1.62, 1.72, 40.94], [1.51, 8.53, 40.64], [-1.64, 6.26, 40.64], [4.83, 3.85, 40.89], [-3.67, 6.36, 40.38], [0.51, 12.71, 40.39], [-2.08, 10.9, 40.37], [-1.05, 8.21, 40.38], [-1.58, 2.81, 38.88], [1.6, 5.06, 38.88], [-4.76, 7.3, 38.88], [-1.58, 9.56, 38.87], [0.79, 2.83, 38.87], [2.41, 7.28, 38.88], [0.51, 9.97, 38.87], [-3.67, 9.14, 38.88], [4.27, 4.66, 38.88], [-1.06, 5.45, 38.87], [0.51, 12.72, 37.35], [-3.66, 6.39, 37.35], [-1.08, 8.22, 37.35], [-2.08, 10.89, 37.35], [1.6, 8.43, 37.01], [1.6, 1.68, 37.01], [4.78, 3.93, 37.01], [-1.57, 6.18, 37.01], [2.7, 4.14, 36.67], [0.51, 5.98, 36.67], [-2.08, 4.15, 36.67], [5.28, 5.97, 36.67], [-1.58, 9.55, 35.14], [-4.76, 7.3, 35.14], [1.6, 5.06, 35.14], [-1.58, 2.81, 35.14], [0.79, 9.57, 35.14], [-3.95, 9.53, 35.14], [0.51, 3.23, 35.14], [2.69, 6.89, 35.15], [-2.09, 6.91, 35.14], [-1.06, 12.2, 35.14], [0.51, 5.98, 33.61], [2.7, 4.14, 33.62], [5.28, 5.97, 33.62], [-2.08, 4.15, 33.61], [1.6, 1.68, 33.28], [1.6, 8.43, 33.27], [-1.58, 6.18, 33.28], [4.78, 3.93, 33.28], [-3.66, 6.38, 32.94], [0.51, 12.72, 32.94], [-2.08, 10.89, 32.94], [-1.08, 8.21, 32.94], [-1.56, 2.75, 31.4], [1.69, 5.01, 31.48], [-4.76, 7.35, 31.42], [-1.62, 9.59, 31.4], [0.82, 2.81, 31.4], [2.41, 7.29, 31.41], [0.5, 10.0, 31.44], [-3.66, 9.14, 31.44], [4.31, 4.63, 31.36], [-1.08, 5.38, 31.44], [-5.79, 8.25, 29.85], [-3.67, 6.36, 29.94], [-1.03, 8.12, 30.05], [-1.98, 10.91, 29.91], [1.37, 8.61, 29.66], [1.64, 1.65, 29.36], [4.89, 3.84, 29.37], [-1.63, 6.23, 29.66], [2.75, 3.99, 29.13], [0.56, 5.97, 29.36], [-2.12, 4.11, 29.24], [5.28, 5.93, 29.06], [-1.54, 9.85, 27.03], [-4.62, 7.36, 27.6], [1.45, 5.0, 27.93], [-1.6, 2.96, 27.77], [0.92, 9.44, 27.59], [-3.7, 9.47, 27.79], [0.42, 3.26, 27.73], [2.92, 6.44, 27.48], [-2.13, 6.81, 27.79], [-0.83, 12.01, 27.58], [0.32, 5.84, 26.48], [-2.31, 4.29, 26.26], [1.77, 7.77, 25.94], [-1.58, 6.35, 25.95], [-3.16, 7.7, 25.54], [-0.47, 8.09, 25.49]], "relaxed_positions_A": [[-1.59, 6.96, 6.77], [0.0, 7.86, 6.54], [-3.18, 4.51, 8.1], [-1.59, 5.61, 8.14], [-1.59, 6.75, 9.75], [-3.18, 7.88, 9.73], [-3.18, 4.5, 11.32], [-1.59, 5.62, 11.32], [-1.59, 6.74, 12.91], [-3.18, 7.87, 12.91], [0.0, 4.5, 14.5], [-1.59, 5.62, 14.5], [-1.59, 6.74, 16.09], [0.0, 7.87, 16.09], [-3.18, 4.5, 17.68], [-1.59, 5.62, 17.68], [-1.59, 6.76, 19.24], [-3.18, 7.88, 19.27], [-3.18, 4.52, 20.82], [-1.58, 5.62, 20.8], [-1.61, 6.82, 22.33], [-3.22, 7.84, 22.45], [-3.07, 4.59, 23.89], [-1.52, 5.64, 23.84], [-1.59, 11.46, 6.77], [0.0, 12.35, 6.54], [-3.18, 9.01, 8.1], [-1.59, 10.11, 8.14], [-1.59, 11.25, 9.75], [3.18, 3.38, 9.73], [-3.18, 8.99, 11.32], [-1.59, 10.12, 11.32], [-1.59, 11.24, 12.91], [3.18, 3.37, 12.91], [0.0, 8.99, 14.5], [-1.59, 10.12, 14.5], [-1.59, 11.24, 16.09], [0.0, 12.37, 16.09], [-3.18, 8.99, 17.68], [-1.59, 10.12, 17.68], [-1.6, 11.23, 19.28], [3.17, 3.37, 19.26], [-3.2, 8.99, 20.88], [-1.62, 10.13, 20.88], [-1.64, 11.24, 22.54], [3.15, 3.39, 22.44], [-3.25, 8.99, 24.08], [-1.72, 10.18, 24.1], [1.59, 2.47, 6.77], [3.18, 3.36, 6.54], [0.0, 0.02, 8.1], [-4.77, 10.11, 8.14], [1.59, 2.26, 9.75], [0.0, 3.38, 9.73], [0.0, 0.0, 11.32], [1.59, 1.12, 11.32], [1.59, 2.25, 12.91], [0.0, 3.37, 12.91], [-3.18, 8.99, 14.5], [1.59, 1.12, 14.5], [1.59, 2.25, 16.09], [3.18, 3.37, 16.09], [0.0, 0.0, 17.68], [1.59, 1.12, 17.68], [1.59, 2.23, 19.28], [0.0, 3.36, 19.26], [0.01, 13.46, 20.87], [1.58, 1.13, 20.87], [1.61, 2.21, 22.52], [0.03, 3.37, 22.45], [0.0, 0.21, 23.85], [-4.78, 10.1, 24.07], [1.59, 6.96, 6.77], [3.18, 7.86, 6.54], [0.0, 4.51, 8.1], [1.59, 5.61, 8.14], [1.59, 6.75, 9.75], [0.0, 7.88, 9.73], [0.0, 4.5, 11.32], [1.59, 5.62, 11.32], [1.59, 6.74, 12.91], [0.0, 7.87, 12.91], [3.18, 4.5, 14.5], [1.59, 5.62, 14.5], [1.59, 6.74, 16.09], [3.18, 7.87, 16.09], [0.0, 4.5, 17.68], [1.59, 5.62, 17.68], [1.58, 6.76, 19.25], [-0.0, 7.88, 19.26], [0.01, 4.5, 20.82], [1.59, 5.64, 20.83], [1.59, 6.83, 22.38], [-0.02, 7.89, 22.38], [0.1, 4.72, 23.78], [1.65, 5.72, 23.99], [-4.77, 6.96, 6.77], [-3.18, 7.86, 6.54], [0.0, 9.01, 8.1], [1.59, 10.11, 8.14], [-4.77, 6.75, 9.75], [0.0, 12.38, 9.73], [0.0, 8.99, 11.32], [1.59, 10.12, 11.32], [1.59, 11.24, 12.91], [0.0, 12.37, 12.91], [3.18, 8.99, 14.5], [1.59, 10.12, 14.5], [-4.77, 6.74, 16.09], [-3.18, 7.87, 16.09], [0.0, 8.99, 17.68], [1.59, 10.12, 17.68], [-4.76, 6.75, 19.28], [-0.0, 12.36, 19.27], [-0.01, 9.04, 20.82], [1.59, 10.13, 20.87], [1.59, 11.17, 22.57], [-0.01, 12.31, 22.5], [-0.18, 9.14, 23.89], [1.58, 9.89, 24.09], [-1.59, 2.47, 6.77], [0.0, 3.36, 6.54], [3.18, 4.51, 8.1], [4.77, 5.61, 8.14], [-1.59, 2.26, 9.75], [3.18, 7.88, 9.73], [3.18, 4.5, 11.32], [4.77, 5.62, 11.32], [4.77, 6.74, 12.91], [3.18, 7.87, 12.91], [6.36, 4.5, 14.5], [4.77, 5.62, 14.5], [-1.59, 2.25, 16.09], [0.0, 3.37, 16.09], [3.18, 4.5, 17.68], [4.77, 5.62, 17.68], [4.77, 6.73, 19.27], [3.18, 7.86, 19.26], [3.18, 4.51, 20.82], [4.78, 5.61, 20.87], [-1.55, 2.26, 22.48], [3.23, 7.86, 22.42], [3.21, 4.74, 23.77], [4.78, 5.65, 24.09], [-3.86, 6.09, 44.56], [-1.21, 8.15, 44.58], [1.76, 8.36, 44.34], [-1.78, 6.26, 44.24], [0.25, 5.83, 44.01], [-2.19, 4.08, 44.02], [-1.7, 9.47, 42.65], [-4.95, 7.23, 42.56], [1.27, 5.11, 42.43], [-1.75, 2.93, 42.4], [0.8, 9.33, 42.57], [-4.0, 9.32, 42.46], [0.26, 3.32, 42.4], [2.61, 6.75, 42.66], [-2.22, 6.8, 42.44], [-1.0, 11.84, 42.54], [0.37, 5.98, 40.92], [2.61, 4.07, 41.19], [5.13, 5.84, 41.19], [-2.28, 4.09, 40.92], [1.47, 1.64, 40.86], [1.36, 8.45, 40.57], [-1.78, 6.19, 40.56], [4.69, 3.78, 40.81], [-3.81, 6.29, 40.3], [0.36, 12.63, 40.31], [-2.23, 10.83, 40.29], [-1.19, 8.14, 40.3], [-1.72, 2.73, 38.8], [1.46, 4.98, 38.8], [-4.9, 7.23, 38.8], [-1.72, 9.48, 38.8], [0.65, 2.76, 38.8], [2.27, 7.21, 38.8], [0.37, 9.9, 38.8], [-3.81, 9.06, 38.8], [4.13, 4.58, 38.8], [-1.21, 5.38, 38.8], [0.36, 12.65, 37.27], [-3.8, 6.31, 37.27], [-1.22, 8.14, 37.27], [-2.22, 10.82, 37.27], [1.46, 8.35, 36.93], [1.46, 1.61, 36.93], [4.64, 3.86, 36.93], [-1.72, 6.11, 36.93], [2.55, 4.06, 36.6], [0.36, 5.9, 36.6], [-2.22, 4.08, 36.59], [5.14, 5.89, 36.59], [-1.72, 9.48, 35.07], [-4.9, 7.23, 35.07], [1.46, 4.98, 35.07], [-1.72, 2.74, 35.06], [0.65, 9.5, 35.07], [-4.09, 9.46, 35.07], [0.37, 3.15, 35.06], [2.55, 6.81, 35.07], [-2.23, 6.83, 35.07], [-1.21, 12.12, 35.07], [0.36, 5.9, 33.54], [2.56, 4.06, 33.54], [5.14, 5.89, 33.54], [-2.22, 4.07, 33.54], [1.46, 1.61, 33.2], [1.46, 8.35, 33.2], [-1.72, 6.11, 33.2], [4.64, 3.86, 33.2], [-3.81, 6.31, 32.86], [0.36, 12.65, 32.86], [-2.22, 10.82, 32.86], [-1.22, 8.14, 32.86], [-1.71, 2.68, 31.34], [1.54, 4.94, 31.41], [-4.91, 7.28, 31.35], [-1.76, 9.51, 31.32], [0.67, 2.74, 31.31], [2.28, 7.21, 31.33], [0.35, 9.93, 31.35], [-3.8, 9.06, 31.36], [4.18, 4.56, 31.28], [-1.24, 5.28, 31.35], [-5.95, 8.18, 29.79], [-3.81, 6.3, 29.87], [-1.19, 8.06, 29.92], [-2.12, 10.84, 29.8], [1.27, 8.53, 29.59], [1.5, 1.59, 29.31], [4.74, 3.78, 29.31], [-1.77, 6.15, 29.58], [2.59, 3.92, 29.07], [0.41, 5.89, 29.28], [-2.27, 4.03, 29.1], [5.13, 5.87, 28.96], [-1.66, 9.8, 27.11], [-4.74, 7.29, 27.55], [1.31, 4.93, 27.86], [-1.73, 2.85, 27.67], [0.78, 9.39, 27.55], [-3.82, 9.37, 27.78], [0.27, 3.2, 27.63], [2.76, 6.38, 27.44], [-2.31, 6.62, 27.7], [-0.98, 11.98, 27.5], [0.17, 5.75, 26.39], [-2.48, 4.16, 25.93], [1.6, 7.7, 25.91], [-1.69, 6.4, 25.84], [-3.26, 7.72, 25.49], [-0.61, 8.09, 25.46]], "largest_force_eV_per_A": 0.123}, "notes_on_the_results": {"warnings": ["In the slab of La₂Hf₂O₇, the elements' potentials have shifted from the bulk's by amounts that differ by 0.29 eV, and their mean places its edges.", "La₂Hf₂O₇'s bare levels, and so the dipole, are those of its partly filled plane, and may be far from a real surface's. So may the line-up, where the crystals hardly bond.", "The joined cell has rearranged, moving an atom of O in La₂Hf₂O₇ by 1.5 Å, and another search could end elsewhere."]}, "run_times": ["structure search with the learned potential PET-MAD and D3 (254 atoms): 891 s on 16 vCPUs (AMD EPYC).", "r²SCAN+rVV10 potentials and edges of a bulk crystal in our DFT code, 2 runs (2 to 22 atoms): 6 to 9 s each on 16 vCPUs (AMD EPYC).", "HSE06 band edges of a bulk crystal in our DFT code (2 atoms): 4 s on 16 vCPUs (AMD EPYC).", "HSE06 band edges of a bulk crystal in our DFT code (22 atoms): 20 s on 60 vCPUs (AMD EPYC).", "r²SCAN+rVV10 relaxation of a slab in our DFT code, 3 runs (110 to 254 atoms): 110 to 2,236 s each on 16 vCPUs (AMD EPYC).", "r²SCAN+rVV10 single point of a slab in our DFT code, 3 runs (110 to 254 atoms): 89 to 582 s each on 16 vCPUs (AMD EPYC)."]}